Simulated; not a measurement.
{"formula": "TiWAs4", "space_group": "Cm", "property": "Bader charges", "method": {"name": "r²SCAN, with Bader's analysis of the density", "program": "our DFT code", "known_error": "In our tests on over 100 crystals, our DFT code's and VASP's mean charges of an element differed by 0.01 e in the median, and by about 0.3 e at most, in perchlorates, where our DFT code's match a calculation with all the electrons."}, "notes": ["Sites are numbered by element in the order of the structure's list, and are given only where an element's atoms differ by 0.05 e or more.", "A Bader charge is not an oxidation state: in a salt it's usually smaller, and in an alloy it also counts how the atoms share the space.", "Our own script averages the atoms' charges, and gives any maximum of the density on a bond between two like atoms of a non-metal or metalloid to those atoms.", "Electrons between the atoms, as in an electride, count as an atom's unless the density has a maximum there.", "The values leave out spin–orbit coupling."], "caution": "The crystal's structure or ground state is in some doubt; see the notes after the results.", "values": {"mean_charges_e": {"Ti": 1.44, "W": 0.87, "As": -0.58}, "charges_of_unlike_sites_e": {"As1": -0.39, "As2": -0.47, "As3": -0.66, "As4": -0.78}, "mean_basin_volumes_Å3": {"Ti": 9.8, "W": 14.8, "As": 19.7}}, "structure": {"cell": {"a": 9.234, "b": 3.352, "c": 7.698, "beta": 119.62}, "sites": [["Ti", "2a", 0, 0, 0], ["W", "2a", 0.3124, 0, 0.3922], ["As", "2a", 0.0116, 0, 0.6632], ["As", "2a", 0.297, 0, 0.7222], ["As", "2a", 0.561, 0, 0.3009], ["As", "2a", 0.7552, 0, 0.0969]], "relaxed_in": "r²SCAN", "starting_structure": "a guess, made by putting other elements into another crystal's structure, and relaxing or resizing it with learned potentials"}, "ground_state": {"method": "r²SCAN", "program": "our DFT code", "energy_above_hull_meV_per_atom": 0, "magnetic_order": "none"}, "notes_on_the_results": {"notes": ["The remaining notes are on the crystal's structure and ground state.", "The ground state's bands, in r²SCAN, touch or overlap only slightly, and that functional can close a real gap."]}, "run_times": {"this_property": ["Our DFT code, r²SCAN single point with Bader charges (6 atoms, 810 k-points): 50 s on 4 vCPUs (AMD EPYC)."]}}